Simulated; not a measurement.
{"title": "Ordered monolayers of R–SH (R = octadecyl) on bare Ag(111)", "method": "Plane-wave PAW DFT in VASP 6.6.1, at 0 K with no vibrations. rev-vdW-DF2 relaxed the structures, and r²SCAN+rVV10, optB88-vdW and BEEF-vdW are single points on those. The three vdW-DFs use VASP's recommended PAW datasets at 500 eV, and r²SCAN+rVV10 harder ones at 600 eV. The single points have real-space projectors, a dipole correction and on a metal a finer mesh of k-points than the relaxations. Smearing is Gaussian, of 0.15 eV on a metal and otherwise 0.03, and energies are extrapolated to none. At each density, rigid molecules with extended chains were packed from random starts, the learned potential PET-MAD-S with D3 relaxed and varied the best of those, and DFT relaxed the lowest few. The free molecule is the lowest of up to four conformers, with its chain extended.", "known_errors": "This kind of calculation missed our marks against measured monolayers, each of which was compared at its measured density, or else at the one with the lowest energy per molecule. For 33 layers the change of work function was off by 0.5 to 0.6 eV (69 to 87%, by the functional), mostly too negative, which is about as poor as guessing one value. Only 8 of those were measured from a clean face, and there rev-vdW-DF2 was off by 0.4 eV (56%). The tilts of 22 were off by 23° (109%), mostly too large. The thicknesses of 13 were off by 18%, and the densities of 18 by 19%, both mostly too small. The energies are unchecked. A second, harder search of 55 random layers found a packing over 0.1 eV lower for 3 of them, by up to 0.3 eV (16%). It moved their changes of work function, which depend strongly on the packing, by about 0.14 eV (12%) on average, and by up to 1.6 eV. Finer k-points moved 16 layers' energies by at most 0.02 eV (0.3% on average). The layer is a perfect crystal with at most three molecules in its cell, on a flat face. So small a cell can space the heads unevenly, which overstates a layer's crowding. A real layer has disordered chains, domains and pinholes, and may rebuild the face, as thiolates do on Cu, Ag and Au by binding adatoms. The search started from the stated form of the head, with acidic protons free to move, so another form may be lower. No barrier to forming the layer, or to its falling apart, was calculated. The energies leave out the entropy that a gas loses on binding, and any solvent, so they don't by themselves say which density forms. ", "face": {"name": "bare Ag(111)", "made": "The slab was cut from the bulk crystal, with 4 atomic layers. The lowest 2 are held at the bulk's places. It keeps the lattice constants of r²SCAN+rVV10, and was relaxed again in each layer's own cell."}, "molecule": {"formula": "C₁₈H₃₈S", "smiles": "SCCCCCCCCCCCCCCCCCC", "R": "octadecyl"}, "equation": "R–SH → RS* + ½ H₂", "notation": "* marks what is on the face, and a negative energy is downhill from the clean face and the gas. A tilt is from the face's normal, and the thickness runs from the clean face's highest atom to each molecule's highest, both other than H, and is averaged over the cell's molecules. The change of work function is that of the vacuum level over the face, against that under the slab.", "layers": [{"molecules_per_nm²": 5.56, "area_per_molecule_Å²": 18.0, "molecules_in_the_cell": 2, "k_points": "6×9", "energy_of_the_equation_per_molecule_eV": {"rev-vdW-DF2": -2.16, "r²SCAN+rVV10": -2.32, "optB88-vdW": -2.79, "BEEF-vdW": -1.42}, "energy_per_area_in_rev-vdW-DF2_eV_per_nm²": -12.0, "change_of_work_function_eV": {"rev-vdW-DF2": -0.94, "r²SCAN+rVV10": -0.85, "optB88-vdW": -0.91, "BEEF-vdW": -0.69}, "work_function_of_the_clean_slab_eV": {"rev-vdW-DF2": 4.77, "r²SCAN+rVV10": 4.53, "optB88-vdW": 4.8, "BEEF-vdW": 4.65}, "tilt_of_each_tail_degrees": [16, 17], "thickness_Å": 24.2, "gauche_bonds_within_the_cell's_tails": 0, "each_molecule's_bonds_to_the_face_Å": ["S–Ag 2.51, S–Ag 2.63", "S–Ag 2.47, S–Ag 2.53, S–Ag 2.62"], "packings_relaxed_with_the_potential": 80, "DFT's_other_packings_above_it_eV_per_molecule": [0.01, 0.14]}, {"molecules_per_nm²": 4.63, "area_per_molecule_Å²": 21.6, "molecules_in_the_cell": 1, "k_points": "10×10", "energy_of_the_equation_per_molecule_eV": {"rev-vdW-DF2": -2.16, "r²SCAN+rVV10": -2.33, "optB88-vdW": -2.8, "BEEF-vdW": -1.42}, "energy_per_area_in_rev-vdW-DF2_eV_per_nm²": -10.0, "change_of_work_function_eV": {"rev-vdW-DF2": -0.58, "r²SCAN+rVV10": -0.47, "optB88-vdW": -0.54, "BEEF-vdW": -0.35}, "work_function_of_the_clean_slab_eV": {"rev-vdW-DF2": 4.77, "r²SCAN+rVV10": 4.53, "optB88-vdW": 4.79, "BEEF-vdW": 4.65}, "tilt_of_each_tail_degrees": [38], "thickness_Å": 20.5, "gauche_bonds_within_the_cell's_tails": 0, "each_molecule's_bonds_to_the_face_Å": ["S–Ag 2.52, S–Ag 2.54"], "packings_relaxed_with_the_potential": 55, "DFT's_other_packings_above_it_eV_per_molecule": [0.05, 0.16]}, {"molecules_per_nm²": 3.97, "area_per_molecule_Å²": 25.2, "molecules_in_the_cell": 2, "k_points": "4×9", "energy_of_the_equation_per_molecule_eV": {"rev-vdW-DF2": -2.15, "r²SCAN+rVV10": -2.36, "optB88-vdW": -2.78, "BEEF-vdW": -1.36}, "energy_per_area_in_rev-vdW-DF2_eV_per_nm²": -8.5, "change_of_work_function_eV": {"rev-vdW-DF2": -0.77, "r²SCAN+rVV10": -0.7, "optB88-vdW": -0.73, "BEEF-vdW": -0.56}, "work_function_of_the_clean_slab_eV": {"rev-vdW-DF2": 4.8, "r²SCAN+rVV10": 4.56, "optB88-vdW": 4.81, "BEEF-vdW": 4.67}, "tilt_of_each_tail_degrees": [48, 48], "thickness_Å": 17.5, "gauche_bonds_within_the_cell's_tails": 0, "each_molecule's_bonds_to_the_face_Å": ["S–Ag 2.52, S–Ag 2.57, S–Ag 2.73", "S–Ag 2.52, S–Ag 2.55"], "packings_relaxed_with_the_potential": 80, "DFT's_other_packings_above_it_eV_per_molecule": [0.13, 0.13]}], "between_the_densities": {"molecules_per_nm²_with_the_lowest_energy_per_molecule": {"rev-vdW-DF2": 5.56, "r²SCAN+rVV10": 3.97, "optB88-vdW": 4.63, "BEEF-vdW": 4.63}, "one_density_is_within_0.05_eV_of_the_lowest_in_every_method": true, "energy_of_each_added_molecule_eV": {"from 3.97 to 4.63 per nm²": {"rev-vdW-DF2": -2.2, "r²SCAN+rVV10": -2.2, "optB88-vdW": -2.9, "BEEF-vdW": -1.8}, "from 4.63 to 5.56 per nm²": {"rev-vdW-DF2": -2.2, "r²SCAN+rVV10": -2.2, "optB88-vdW": -2.7, "BEEF-vdW": -1.4}}, "note": "An added molecule's energy is a small difference between two layers, which magnifies their errors several times."}, "structure_of_one_layer": {"molecules_per_nm²": 4.63, "cell_Å": [[-4.324, 2.496, 0.0], [0.0, -4.993, 0.0], [0.0, 0.0, 48.0]], "atoms_Å": ["Ag -1.44 -0.83 1.00 held", "Ag 0.00 -1.66 3.35 held", "Ag -2.89 0.03 5.74", "Ag -1.44 -0.83 8.00", "Ag -2.88 1.66 1.00 held", "Ag -1.44 0.83 3.35 held", "Ag 0.01 0.00 5.72", "Ag -2.87 1.64 8.16", "Ag 0.00 -3.33 1.00 held", "Ag -2.88 -1.66 3.35 held", "Ag -1.42 -2.52 5.75", "Ag -0.00 -3.30 8.16", "S -3.71 -2.14 10.21", "C -2.22 -1.50 11.09", "C -2.03 -2.22 12.42", "C -0.72 -1.82 13.11", "C -0.52 -2.53 14.45", "C 0.80 -2.16 15.12", "C 1.02 -2.85 16.47", "C 2.34 -2.49 17.13", "C 2.56 -3.17 18.48", "C 3.89 -2.80 19.14", "C 4.11 -3.48 20.49", "C 5.44 -3.12 21.14", "C 5.66 -3.81 22.49", "C 6.99 -3.44 23.15", "C 7.20 -4.12 24.50", "C 8.53 -3.75 25.16", "C 8.74 -4.40 26.53", "C 10.06 -4.01 27.19", "C 10.26 -4.63 28.57", "H -1.33 -1.67 10.45", "H -2.34 -0.41 11.22", "H -2.03 -3.31 12.24", "H -2.89 -2.01 13.08", "H -0.70 -0.73 13.25", "H 0.12 -2.05 12.43", "H -0.56 -3.62 14.30", "H -1.36 -2.28 15.13", "H 1.64 -2.41 14.44", "H 0.85 -1.06 15.26", "H 0.18 -2.60 17.15", "H 0.97 -3.95 16.33", "H 2.39 -1.39 17.27", "H 3.18 -2.74 16.45", "H 1.73 -2.92 19.16", "H 2.51 -4.27 18.35", "H 3.93 -1.70 19.27", "H 4.72 -3.05 18.45", "H 3.28 -3.22 21.17", "H 4.06 -4.58 20.35", "H 6.27 -3.37 20.46", "H 5.49 -2.02 21.28", "H 4.83 -3.55 23.18", "H 5.60 -4.91 22.36", "H 7.04 -2.34 23.28", "H 7.82 -3.71 22.47", "H 7.15 -5.22 24.37", "H 6.37 -3.86 25.18", "H 9.36 -4.02 24.49", "H 8.58 -2.64 25.27", "H 7.90 -4.12 27.20", "H 8.69 -5.50 26.43", "H 10.11 -2.91 27.27", "H 10.90 -4.30 26.52", "H 11.23 -4.34 29.01", "H 10.23 -5.73 28.51", "H 9.46 -4.31 29.26"]}, "run_times": ["rev-vdW-DF2 relaxation of a molecule in VASP, with the learned potential PET-MAD-S choosing the steps, 2 runs (57 atoms): 484 to 577 s each on 32 vCPUs (AMD EPYC).", "single points of a molecule in VASP, in rev-vdW-DF2, optB88-vdW, BEEF-vdW (57 atoms): 556 s on 32 vCPUs (AMD EPYC).", "single points of a molecule in VASP, in r²SCAN+rVV10 (57 atoms): 564 s on 32 vCPUs (AMD EPYC).", "rev-vdW-DF2 relaxation of a molecule in VASP, with the learned potential PET-MAD-S choosing the steps (2 atoms): 160 s on 8 vCPUs (AMD EPYC).", "single points of a molecule in VASP, in rev-vdW-DF2, optB88-vdW, BEEF-vdW (2 atoms): 206 s on 8 vCPUs (AMD EPYC).", "single points of a molecule in VASP, in r²SCAN+rVV10 (2 atoms): 183 s on 8 vCPUs (AMD EPYC).", "search over packings with the learned potential PET-MAD-S and D3, 2 runs (132 to 140 atoms): 690 to 937 s each on 32 vCPUs (AMD EPYC).", "rev-vdW-DF2 relaxation in VASP, with the learned potential PET-MAD-S choosing the steps, 9 runs (68 to 140 atoms): 1,273 to 18,122 s each on 32 vCPUs (AMD EPYC, Intel Xeon).", "rev-vdW-DF2 relaxation in VASP, with the learned potential PET-MAD-S choosing the steps, 7 runs (12 to 28 atoms): 436 to 1,329 s each on 16 vCPUs (AMD EPYC).", "single points in VASP, in rev-vdW-DF2, optB88-vdW, BEEF-vdW, 4 runs (68 to 140 atoms): 1,876 to 3,777 s each on 32 vCPUs (AMD EPYC).", "single points in VASP, in r²SCAN+rVV10, 6 runs (12 to 140 atoms): 1,466 to 7,451 s each on 32 vCPUs (AMD EPYC).", "single points in VASP, in rev-vdW-DF2, with spin, 3 runs (68 to 140 atoms): 893 to 1,131 s each on 32 vCPUs (AMD EPYC).", "single points in VASP, in rev-vdW-DF2, optB88-vdW, BEEF-vdW, 4 runs (12 to 28 atoms): 1,694 to 3,777 s each on 16 vCPUs (AMD EPYC, Intel Xeon).", "search over packings with the learned potential PET-MAD-S and D3 (68 atoms): 312 s on 16 vCPUs (AMD EPYC)."]}